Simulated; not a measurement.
{"property": "wetting of a surface by a metal: the energies of its first pseudomorphic layers", "metal": "Al", "substrate": "Rh(111)", "series": ["Whole layers on Rh(111), by the metal", "Whole layers of Al, by the substrate"], "slab": "The slab was cut from the bulk crystal, and its lowest 2 atoms are held. Its cell has 8 atoms.", "method": "Plane-wave PAW DFT, with a dipole correction, a 18×18 k-mesh and 0.15 eV of Gaussian smearing, from which the energies are extrapolated to none. r²SCAN+rVV10 (cutoff 450 eV) chose the structures. PBEsol (420 eV), rev-vdW-DF2 (420 eV) and RPBE (420 eV) relaxed those again wherever they give a value, with no wider search. Each of these has its own lattice constant. In the DFT code each final energy had a search for lower electronic states with collinear spins, which doesn't try every magnetic order. There is no spin–orbit, zero-point or thermal term, and no vibrations were calculated. The free atom is in each method's lowest state, which needn't be the real atom's.", "search": "Each layer has one atom in the face's smallest cell. It was relaxed from each deep hollow of the best stack so far. Each method then relaxed the best again from a shifted start with no symmetry, while the other places may be saddles. The buried layer began as the first, with its atom and the substrate's top one swapped. The face's smallest cell allows nothing with a longer period, such as a slightly denser or looser layer, a dislocation, a ripple, or an alloy or antiferromagnetic order within a layer, any of which could lie lower. The clean face is unreconstructed too, which favours wetting where the real one reconstructs.", "definitions": "A layer's energy is the best stack's with it less the best without it, for each atom, over the unstrained bulk metal. If the first is negative, a whole layer is lower than large islands on this bare surface, so the metal wets it in equilibrium. If it's positive, this pseudomorphic layer alone doesn't wet.", "known_errors": "This method missed our own mark against measurements. In r²SCAN+rVV10 the first layer's sign gave the observed growth in 29 of 35 pairs, and wrongly said 'wets' in 1 and 'does not wet' in 5, while guessing that metals alone are wetted gets 29. Most of the latter misses are cobalt's. Real growth needn't be in equilibrium, and no nitride or carbide was among those pairs. On twelve of their own faces, metals' layers, which should be zero, were within 0.04 eV of it (about 1% of their cohesive energies). The smallest cell can hold a layer that isn't stable. Growing a stack layer by layer can miss a lower one. ", "doubts": ["Some of these results are doubtful; see the notes after them."], "layers'_energies_over_the_bulk_metal_eV": {"layer 1": {"r²SCAN+rVV10": -1.1, "PBEsol": -1.02, "rev-vdW-DF2": -1.02, "RPBE": -0.91}, "layer 2": {"r²SCAN+rVV10": -0.17, "PBEsol": -0.13, "rev-vdW-DF2": -0.15, "RPBE": -0.16}, "layer 3": {"r²SCAN+rVV10": 0.15, "PBEsol": 0.14, "rev-vdW-DF2": 0.13, "RPBE": 0.12}}, "agreement_on_the_sign": {"layer 1": "all 4 methods agree", "layer 2": "all 4 methods agree", "layer 3": "all 4 methods agree"}, "first_layer's_change_of_the_surface_energy_J_per_m2": {"r²SCAN+rVV10": -2.83, "PBEsol": -2.65, "rev-vdW-DF2": -2.6, "RPBE": -2.26}, "first_layer's_binding_against_free_atoms_eV": {"r²SCAN+rVV10": 4.83, "PBEsol": 4.83, "rev-vdW-DF2": 4.37, "RPBE": 4.07}, "first_layer_buried_under_the_substrate's_top_layer_over_lying_on_it_eV": {"r²SCAN+rVV10": -0.73, "PBEsol": -0.67, "rev-vdW-DF2": -0.68, "RPBE": -0.8}, "free_atom's_unpaired_electrons": {"r²SCAN+rVV10": 1.0, "PBEsol": 1.0, "rev-vdW-DF2": 1.0, "RPBE": 1.0}, "bulk_metal_cohesive_energy_eV": {"r²SCAN+rVV10": 3.74, "PBEsol": 3.81, "rev-vdW-DF2": 3.35, "RPBE": 3.16}, "in_r²SCAN+rVV10": {"surface_cell_ang": [[2.679, 0.0], [1.339, 2.32]], "bulk_metal": "fcc, with a = 3.990 Å", "principal_strains_of_the_layers_percent": {"against its own fcc (111)": [-5.0, -5.0]}, "clean_slab": {"work_function_eV": 5.24}, "with 1 layer": {"neighbours_beneath_from_the_first_layer_up": ["3 Rh at 2.56 Å, and straight above Rh at a depth of 4.28 Å"], "top_layer's_other_places_over_this_one_eV": {"3 Rh at 2.57 Å, and straight above Rh at a depth of 6.47 Å": 0.04}, "bader_charges_from_the_first_layer_up_e": [1.08], "Hirshfeld_moments_from_the_first_layer_up_muB": [0.0], "work_function_eV": 4.51, "atoms_ang": ["Rh 1.339 0.773 2.000", "Rh 2.679 1.547 4.187", "Rh 0.000 0.000 6.351", "Rh 1.340 0.773 8.550", "Rh 2.679 1.546 10.738", "Rh 0.000 0.000 12.919", "Rh 1.340 0.773 15.087", "Rh 2.679 1.546 17.332", "Al 5.358 3.093 19.370"]}, "with 2 layers": {"neighbours_beneath_from_the_first_layer_up": ["3 Rh at 2.51 Å, and straight above Rh at a depth of 4.22 Å", "3 Al at 2.82 Å, and straight above Rh at a depth of 8.76 Å"], "top_layer's_other_places_over_this_one_eV": {"3 Al at 2.84 Å, and straight above Rh at a depth of 4.35 Å": 0.11}, "Hirshfeld_moments_from_the_first_layer_up_muB": [0.0, 0.0], "work_function_eV": 3.88, "atoms_ang": ["Rh 1.339 0.773 2.000", "Rh 2.679 1.547 4.187", "Rh 0.000 0.000 6.353", "Rh 1.339 0.774 8.551", "Rh 2.678 1.547 10.740", "Rh 0.000 0.000 12.921", "Rh 1.339 0.774 15.097", "Rh 2.678 1.547 17.344", "Al 5.357 3.093 19.318", "Al 8.035 4.640 21.678"]}, "with 3 layers": {"neighbours_beneath_from_the_first_layer_up": ["3 Rh at 2.51 Å, and straight above Rh at a depth of 4.23 Å", "3 Al at 2.81 Å, and straight above Rh at a depth of 8.75 Å", "3 Al at 2.86 Å, and straight above Rh at a depth of 6.74 Å"], "top_layer's_other_places_over_this_one_eV": {"3 Al at 2.88 Å, and straight above Al at a depth of 4.79 Å": 0.02}, "Hirshfeld_moments_from_the_first_layer_up_muB": [0.0, 0.0, 0.0], "work_function_eV": 4.05, "atoms_ang": ["Rh 1.339 0.773 2.000", "Rh 2.679 1.547 4.187", "Rh 0.000 0.000 6.354", "Rh 1.339 0.773 8.550", "Rh 2.678 1.547 10.740", "Rh 0.000 0.000 12.923", "Rh 1.339 0.774 15.095", "Rh 2.679 1.547 17.344", "Al 5.357 3.093 19.324", "Al 8.035 4.640 21.676", "Al 10.714 6.186 24.079"]}, "with the buried layer": {"top_atoms_ang": ["Rh 0.000 0.000 12.916", "Rh 1.340 0.773 15.170", "Al 2.679 1.546 17.172", "Rh 4.018 2.320 19.102"]}}, "notes_on_the_results": {"doubts": ["The clean slab is magnetic in r²SCAN+rVV10, which may be an artefact, and the energies there include whatever of that magnetism the metal quenches."]}, "run_times": ["r²SCAN+rVV10 relaxation of a bulk metal in the DFT code, 2 runs (1 atoms): 7 to 9 s each on 8 vCPUs (AMD EPYC).", "r²SCAN+rVV10 relaxation of a clean slab (8 atoms): 145 s on 16 vCPUs (AMD EPYC).", "r²SCAN+rVV10 relaxation of whole layers, with the search for lower states, in the DFT code, 8 runs (9 to 11 atoms): 244 to 546 s each on 8 vCPUs (AMD EPYC, Intel Xeon).", "r²SCAN+rVV10 relaxation of whole layers from a shifted start, with no symmetry, in the DFT code, 4 runs (9 to 11 atoms): 94 to 171 s each on 8 vCPUs (AMD EPYC).", "PBEsol relaxation of a bulk metal in the DFT code, 2 runs (1 atoms): 5 to 8 s each on 8 vCPUs (AMD EPYC).", "PBEsol relaxation of a clean slab (8 atoms): 5 s on 16 vCPUs (AMD EPYC).", "PBEsol relaxation of whole layers, with the search for lower states, in the DFT code, 4 runs (9 to 11 atoms): 88 to 121 s each on 8 vCPUs (AMD EPYC).", "PBEsol relaxation of whole layers from a shifted start, with no symmetry, in the DFT code, 4 runs (9 to 11 atoms): 31 to 53 s each on 8 vCPUs (AMD EPYC).", "rev-vdW-DF2 relaxation of a bulk metal in the DFT code, 2 runs (1 atoms): 6 to 8 s each on 8 vCPUs (AMD EPYC).", "rev-vdW-DF2 relaxation of a clean slab (8 atoms): 6 s on 16 vCPUs (AMD EPYC).", "rev-vdW-DF2 relaxation of whole layers, with the search for lower states, in the DFT code, 4 runs (9 to 11 atoms): 89 to 147 s each on 8 vCPUs (AMD EPYC).", "rev-vdW-DF2 relaxation of whole layers from a shifted start, with no symmetry, in the DFT code, 4 runs (9 to 11 atoms): 42 to 52 s each on 8 vCPUs (AMD EPYC).", "RPBE relaxation of a bulk metal in the DFT code, 2 runs (1 atoms): 6 to 8 s each on 8 vCPUs (AMD EPYC).", "RPBE relaxation of a clean slab (8 atoms): 5 s on 16 vCPUs (AMD EPYC).", "RPBE relaxation of whole layers, with the search for lower states, in the DFT code, 4 runs (9 to 11 atoms): 87 to 129 s each on 8 vCPUs (AMD EPYC).", "RPBE relaxation of whole layers from a shifted start, with no symmetry, in the DFT code, 4 runs (9 to 11 atoms): 32 to 59 s each on 8 vCPUs (AMD EPYC).", "r²SCAN+rVV10 single point of a clean slab, with the search for lower states, in the DFT code (8 atoms): 157 s on 16 vCPUs (AMD EPYC).", "r²SCAN+rVV10 states of a free atom in the DFT code (1 atoms): 222 s on 8 vCPUs (AMD EPYC).", "PBEsol single point of a clean slab, with the search for lower states, in the DFT code (8 atoms): 37 s on 16 vCPUs (AMD EPYC).", "PBEsol states of a free atom in the DFT code (1 atoms): 65 s on 8 vCPUs (AMD EPYC).", "rev-vdW-DF2 single point of a clean slab, with the search for lower states, in the DFT code (8 atoms): 48 s on 16 vCPUs (AMD EPYC).", "rev-vdW-DF2 states of a free atom in the DFT code (1 atoms): 147 s on 8 vCPUs (AMD EPYC).", "RPBE single point of a clean slab, with the search for lower states, in the DFT code (8 atoms): 50 s on 16 vCPUs (AMD EPYC).", "RPBE states of a free atom in the DFT code (1 atoms): 41 s on 8 vCPUs (AMD EPYC)."]}